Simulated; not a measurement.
{"reaction": "RhH(PF3)4 + HCl → RhCl(PF3)4 + H2", "what": "Protolysis in the gas: the Cl of HCl takes the place of H on Rh, and that leaves with its H.", "about": "One reaction of two uncharged molecules in the gas. The first is a precursor for atomic layer or chemical vapour deposition, a fragment of one or the product of its earlier exchanges, and the other a co-reactant, etchant, by-product or radical that it may meet. Such reactions run where doses overlap, and are only analogues of those on a surface. The reaction was listed by rule, so the same pair may react faster in another way, and its molecules may never have been made. Each is taken as a monomer, though some, such as BH3 and many of Al's, dimerise. Formulas show which atoms are joined, and no multiple bonds.", "method": {"program": "PySCF 2.15.1, in Gaussian basis sets with density fitting. Elements beyond Kr have scalar-relativistic core potentials, and lighter ones no relativity.", "search": "The learned potential OrbMol-v2 searched each molecule's shapes, conformers and spins. It sought the path from random guesses with the bonds half made, and by drawing the free molecules together, and followed each saddle down on both sides. Isomers of one complex are taken to interconvert freely.", "structures": "The lowest few forms of each molecule and the lowest path's saddles were relaxed in ωB97X-D3(BJ), in def2-TZVP with def2-SVP on C and H. So were that path's intermediates, and the reactants' complex and the deepest one where the potential binds them by over 34 kJ/mol, in one whole spin. That functional also gave the harmonic vibrations (by finite differences), the dipoles, the Mayer bond orders and the Hirshfeld charges, whose free atoms are spherical, spin-restricted Hartree–Fock ones.", "energies": "Single points on those structures in def2-TZVPD, with no counterpoise correction. ωB97M-V is the main method, and each molecule has the spin that is lowest in it. Open shells are unrestricted, and so is a singlet saddle, pair's complex or molecule with a partly filled d shell, where ωB97X-D3(BJ) finds that lower. Those states were tested for stability only in that functional, from which the others start. The d⁰ molecules of Cr, Ru and Os were tested too, unless a doubt says otherwise, but are taken as open shells only where all four functionals prefer that by 8 kJ/mol or more, since exact exchange favours it. Other singlet molecules are restricted and untested. r²SCAN has no exact exchange, and usually puts barriers too low. Spin–orbit coupling is left out, but for the levels of free O, OH and halogen atoms, which are from separate first-order PBE0 runs in our DFT code.", "thermal_terms": "Ideal gases at 1 bar, of rigid rotors with unscaled harmonic vibrations, each in one conformer. The entropy of modes under about 100 cm⁻¹ is damped by Grimme's formula. All the methods share these terms.", "rates": "Transition-state theory from the free reactants over each saddle, with Eckart's tunnelling. That is in series with their meeting, as hard spheres 5 Å across, and with the products' parting, by detailed balance with such a meeting (or for a single product, with its falling apart at kT/h). They're forward rates, in the limit of high pressure, with any complex in a steady state. An error of 10 kJ/mol changes one eightfold at 300 °C. The shared entropies' error can be tenfold too, and isn't in the spread."}, "known_errors": ["Against measurements on small molecules, ωB97M-V missed three of our five marks. Its reaction enthalpies are off by 7 kJ/mol on average (8%) in 27 cases with no transition metal, which passed, and by 20 (24%) in 14 with one, which missed. Its 16 rates of abstraction are off threefold on average, which passed. Its 12 other rates are off twentyfold, and their changes between like cases by 106%, which missed. The worst are its only two of transition metals: Ti(NMe2)4 with NH3 is ten million times too slow, for no known reason, and Fe(CO)4 with H2, which changes spin, 20,000 times too fast. Its 20 activation energies are off by 7 kJ/mol (42%), which missed. In that order CCSD(T), which lacks that Ti case, is off by 6%, 16%, elevenfold, eightfold and 21%. Four more cases have no calculated rate. Nearly all the rates are of silanes and germanes, and none is of Mo, W, Ru, Rh or Ir, nor of an exchange between centres, a silylation, an addition to an oxo or a transfer of O.", "In 47 random cases with a rate, most of them small, a separate search from other random starts gave one over ten times higher in 1 (2%), by 300,000 times, and over ten times lower in 2.", "DFT refines only the potential's lowest saddle for a stage, unless that fails. "], "molecules": {"RhH(PF3)4": {"spin": "singlet", "reacting_bonds": ["Rh–H 1.59 Å, order 0.77"], "charges_e": ["Rh -0.02"], "dipole_D": 0.47, "symmetry_number": 3}, "HCl": {"spin": "singlet", "reacting_bonds": ["H–Cl 1.28 Å, order 0.99"], "dipole_D": 1.26, "symmetry_number": 1}, "RhCl(PF3)4": {"spin": "singlet", "reacting_bonds": ["Rh–Cl 2.37 Å, order 0.80"], "charges_e": ["Rh +0.02"], "dipole_D": 3.34, "symmetry_number": 3}, "H2": {"spin": "singlet", "reacting_bonds": ["H–H 0.76 Å, order 1.00"], "dipole_D": 0.0, "symmetry_number": 2}}, "reaction_enthalpy_at_298_K_kJ_mol": {"ωB97M-V": 13.0, "PW6B95-D3(BJ)": 4.4, "PBE0-D3(BJ)": 14.5, "r²SCAN-D4": 4.1, "range": "10.4 kJ/mol, 116% of their mean size", "signs": "agree"}, "of_which_zero_point_kJ_mol": -7.6, "reaction_entropy_at_298_K_J_mol_K": -31.3, "ωB97M-V_reaction_free_energy_at_1_bar_kJ_mol": {"100 °C": 25.0, "200 °C": 28.2, "300 °C": 31.3, "400 °C": 34.4}, "paths": [{"whole_spin": "singlet", "tries": 128, "path": "The lowest found. A lower one may exist.", "stages": [{"saddle_between": "the reactants' complex and the products' complex, by descents on the potential, whose saddle is like this one", "imaginary_mode_cm-1": "581i", "enthalpy_over_the_free_reactants_at_298_K_kJ_mol": {"ωB97M-V": 146.3, "PW6B95-D3(BJ)": 134.4, "PBE0-D3(BJ)": 134.9, "r²SCAN-D4": 123.5, "range": "22.8 kJ/mol, 17% of their mean size", "signs": "agree"}, "of_which_zero_point_kJ_mol": 1.5, "entropy_at_298_K_J_mol_K": -151.3, "parting": ["Rh–H 1.77 Å, order 0.46", "H–Cl 1.79 Å, order 0.27"], "forming": ["Rh–Cl 3.28 Å, order 0.14", "H–H 0.94 Å, order 0.46"], "other_bonds_between_the_two": ["Rh–H 1.97 Å, order 0.23", "P–Cl 2.83 Å, order 0.29"], "charge_on_the_first_reactants_atoms_e": 0.34, "structure_Å": "Rh 0.00 0.00 0.00; F -0.30 1.24 -3.00; P 0.42 0.07 -2.24; F -0.03 -1.09 -3.15; F 1.86 0.31 -2.78; F -2.93 0.89 -1.10; P -2.16 -0.21 -0.32; F -2.61 -1.45 -1.12; F -3.09 -0.34 0.91; F 2.68 -1.08 1.64; P 2.21 -0.06 0.59; F 3.38 0.06 -0.40; F 2.55 1.23 1.42; F 0.43 3.12 0.81; P -0.31 1.81 1.21; F -1.77 2.39 1.26; F -0.01 1.84 2.73; H -0.18 -1.65 0.59; Cl 1.96 -2.49 -0.85; H 0.47 -1.91 -0.03"}]}], "rates": {"°C": [100, 200, 300, 400], "log10_rate_constant_cm3_per_molecule_and_s": {"ωB97M-V": [-34.7, -30.2, -27.2, -25.1], "PW6B95-D3(BJ)": [-33.0, -28.8, -26.1, -24.1], "PBE0-D3(BJ)": [-33.1, -28.9, -26.1, -24.2], "r²SCAN-D4": [-31.5, -27.6, -25.1, -23.3], "range": [3.2, 2.6, 2.1, 1.8]}, "ωB97M-V_log10_chance_per_collision": [-25.2, -20.8, -17.9, -15.8], "ωB97M-V_limited_at_300_°C_by": "a saddle", "ωB97M-V_tunnelling_factor_at_the_highest_saddle": [1.2, 1.1, 1.1, 1.1]}, "run_times": ["search over shapes, conformers and spins, with the learned potential OrbMol-v2, 4 runs (2 to 18 atoms): 10 to 80 s each on 4 vCPUs (AMD EPYC, Intel Xeon).", "ωB97X-D3(BJ) relaxations and vibrations, and single points in four functionals, in PySCF, 2 runs (18 atoms): 2,967 to 5,968 s each on 32 vCPUs (AMD EPYC).", "ωB97X-D3(BJ) relaxations and vibrations, and single points in four functionals, in PySCF, 2 runs (2 atoms): 8 s each on 4 vCPUs (AMD EPYC).", "search for a reaction's path, with the learned potential OrbMol-v2, 2 runs (20 atoms): 534 to 723 s each on 16 vCPUs (AMD EPYC).", "ωB97X-D3(BJ) saddle search and vibrations, and single points in four functionals, in PySCF (20 atoms): 4,611 s on 32 vCPUs (AMD EPYC)."]}